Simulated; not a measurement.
{"formula": "K3CmO3", "space_group": "Imma", "property": "effective masses", "method": {"name": "r²SCAN without spin–orbit coupling or phonons, as the bare bands' conductivity masses, averaged over each edge's carriers at 300 K", "program": "The DFT code and BoltzTraP2 26.3.1"}, "notes": ["A carrier's mass is the harmonic mean over directions.", "The distance to the next band is the least at one k-point, among the states within 0.1 eV of the edge.", "The moments are held in their order, which a real crystal may have lost at 300 K. Another order, even of nearly the same energy, can halve or double a heavy mass.", "Values are capped at 50 mₑ. A heavier mass is only rough, and the interpolation's noise can make it far too light.", "In reality an actinide's 5f bands are much changed by spin–orbit coupling and by correlation, which are left out, so the figures for any edge that is made of them are only a rough guide.", "Coordinates of k are in the reciprocal axes of the conventional cell.", "The remaining notes are on the crystal's structure and ground state.", "Nearly all the compounds of Cm from which the hull is built are copies of like elements' compounds, so a missing competing phase is likelier than usual.", "The ground state's two gaps alone don't show whether spin–orbit coupling has inverted the bands.", "With spin–orbit coupling a gap in r²SCAN is usually too narrow, unless the bands are inverted, so it needn't be nearer the real one than the gap without.", "r²SCAN can choose the wrong magnetic order, or give one to a crystal that really has none."], "caution": "Some of these results are doubtful; see the notes after them.", "values": {"electron_mass_mₑ": 0.57, "electron_masses_by_direction_mₑ": {"along c": 0.5, "along b": 0.6, "along a": 0.6}, "electron_density_of_states_mass_mₑ": 0.55, "effective_density_of_conduction_states_at_300_K_per_cm3": 1e+19, "conduction_bottom_at": "Γ", "distance_to_the_next_conduction_band_of_its_spin_eV": 1.45, "hole_mass_mₑ": 8.4, "hole_masses_by_direction_mₑ": {"along a": 3.4, "along b": 16, "along c": "over 50"}, "hole_density_of_states_mass_mₑ": 14, "effective_density_of_valence_states_at_300_K_per_cm3": 1.3e+21, "valence_top_at": "zone-boundary point k = (0.5, 0.5, 0)", "distance_to_the_next_valence_band_of_its_spin_eV": 0.05}, "structure": {"cell": {"a": 7.007, "b": 7.542, "c": 11.043}, "sites": [["K", "4e", 0, 0.25, 0.22], ["K", "8f", 0.2513, 0, 0], ["Cm", "4e", 0, 0.25, 0.7834], ["O", "4e", 0, 0.25, 0.9777], ["O", "8g", 0.25, 0.5437, 0.25]], "relaxed_in": "r²SCAN", "starting_structure": "a guess, made by putting other elements into another crystal's structure, with its cell estimated from like compounds, by learned potentials and a fit to DFT's volumes"}, "ground_state": {"method": "r²SCAN", "program": "dft", "energy_above_hull_meV_per_atom": 27, "magnetic_order": "antiferromagnetic"}, "notes_on_the_results": {"notes": ["Spin–orbit coupling, which is left out, takes much of r²SCAN's gap, so the real masses may be far from these, and even several times lighter.", "Holes, whose edge lies at the zone-boundary point k = (0.5, 0.5, 0): 3.38 mₑ along a, 16.0 along b and 4100 along c, with a harmonic mean of 8.36. Their density-of-states mass, with all bands and valleys, is 13.7 mₑ. At the edge's own wavevector, the next band of its spin lies 0.42 eV lower. Among the states within 0.1 eV of the edge, that vertical distance falls to about 0.05 eV.", "The gap of these bands, 0.82 eV, is well under HSE06's, 1.92, so their edges may be other states than the real ones, or have other shapes.", "The remaining notes are on the crystal's structure and ground state.", "At its size, the gap in r²SCAN is typically 20 to 40% too narrow, by our tests, and can be under half the real one."], "on_the_method": {"known_error": "We have no test on magnets or on bands as narrow as its holes', whose masses depend strongly on the functional, and whose real carriers often hop as small polarons."}}, "run_times": {"this_property": ["r²SCAN single point with band energies, 5 runs (14 atoms, 144 k-points, spin-polarised): from 59 s (bands at 38 k-points) to 3.1 min (bands at 226 k-points) on 16 vCPUs (Intel Xeon), summing to 12 min.", "BoltzTraP2, band interpolation and Boltzmann transport (14 atoms, 6 bands, 446 irreducible k-points): 4 s on 4 vCPUs (AMD EPYC).", "Together these used 3.1 vCPU-hours."]}}